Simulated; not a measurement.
{"material": "amorphous Si₆₅Ta₃₅ oxide", "family": "silicate, aluminate and oxynitride glasses", "design": {"Al": 0, "Mg": 0, "Sr": 0, "La": 0, "Y": 0, "Sc": 0, "Ta": 35, "Ti": 0, "nitrogen": 0}, "nominal_atomic_percent": {"Si": 20.47, "Ta": 11.02, "O": 68.5}, "method": "One small cell of this glass, which a learned potential quenched from the melt. r²SCAN in the DFT code relaxed the atoms without spin, in a cell whose volume the potential had set, and HSE06 was run on the result. A gap lies between a cell's highest filled and lowest empty levels at Γ, so tail and defect states count. The formation energy is from the elements' crystals and O₂ and N₂ molecules, with no correction. The quench is many orders of magnitude faster than any real melt's, and the glass has no hydrogen or pores, so a deposited film may be denser or lighter. This composition may crystallise or unmix when it is really melted.", "check_against_measurements": "None of these values has been checked against measurements.", "atoms_in_the_cell": {"O": 52, "Si": 16, "Ta": 8}, "shows_crystalline_order": false, "formation_energy_ev_per_atom": -2.923, "r2scan_gap_ev": 4.186, "hse06_gap_ev": 5.357, "relaxation": {"converged": true, "steps": 9, "energy_change_ev": -0.154, "largest_force_left_ev_per_angstrom": 0.03}, "structure_from_the_learned_potential": {"cubic_cell_side_angstrom": 10.636, "positions_angstrom": {"O": [[5.574, 6.157, 2.707], [5.605, 6.954, 0.187], [0.538, 10.251, 4.035], [2.593, 1.031, 8.899], [6.336, 8.608, 4.204], [4.545, 10.487, 4.255], [3.682, 4.438, 0.132], [10.541, 1.778, 5.351], [3.364, 8.14, 9.536], [0.909, 7.668, 10.35], [8.894, 4.882, 4.683], [2.197, 5.758, 9.05], [2.505, 1.113, 5.485], [8.139, 7.575, 0.499], [5.502, 4.765, 8.809], [4.316, 2.695, 7.587], [3.196, 6.984, 1.643], [9.696, 6.027, 6.954], [1.403, 9.052, 1.915], [6.517, 9.071, 9.76], [4.04, 2.563, 3.964], [6.304, 4.516, 0.674], [8.764, 9.319, 3.822], [5.867, 0.457, 7.778], [8.869, 10.102, 10.447], [10.231, 3.364, 2.562], [0.016, 1.152, 9.366], [8.062, 0.446, 6.139], [2.621, 0.653, 2.805], [1.272, 5.312, 0.838], [0.319, 0.892, 1.727], [8.282, 7.398, 5.554], [5.021, 9.155, 1.912], [6.913, 2.677, 6.834], [5.242, 2.464, 10.097], [8.848, 1.275, 3.288], [8.833, 8.263, 8.644], [8.022, 6.829, 3.054], [3.246, 5.184, 3.514], [7.036, 5.306, 6.571], [4.464, 4.548, 5.661], [1.926, 3.619, 5.127], [1.171, 7.868, 7.818], [1.5, 3.277, 9.853], [1.176, 2.555, 7.395], [8.936, 1.962, 0.609], [10.075, 9.427, 6.231], [8.615, 5.103, 1.381], [8.15, 1.342, 8.717], [3.926, 7.832, 3.917], [0.245, 6.506, 2.948], [4.473, 10.522, 10.224]], "Si": [[3.416, 3.959, 4.557], [9.148, 0.988, 9.948], [4.033, 6.49, 2.974], [3.442, 1.045, 4.143], [7.288, 1.17, 7.346], [1.356, 2.247, 5.836], [4.943, 9.074, 3.553], [5.175, 4.085, 10.27], [1.981, 7.374, 9.144], [7.833, 8.066, 4.095], [8.425, 5.783, 5.953], [9.704, 1.882, 2.056], [8.081, 8.744, 10.035], [1.207, 10.507, 2.61], [1.294, 1.999, 8.889], [2.156, 4.671, 10.282]], "Ta": [[1.322, 7.183, 1.5], [9.492, 0.215, 4.817], [10.003, 7.924, 7.243], [4.494, 1.236, 8.885], [6.96, 6.2, 1.334], [5.622, 4.031, 7.069], [9.6, 5.108, 2.925], [4.862, 8.707, 0.026]]}}, "structure_relaxed_by_dft": {"cubic_cell_side_angstrom": 10.636, "positions_angstrom": {"O": [[5.557, 6.185, 2.725], [5.616, 6.98, 0.208], [0.519, 10.302, 4.005], [2.608, 1.038, 8.883], [6.326, 8.568, 4.177], [4.564, 10.477, 4.277], [3.658, 4.453, 0.124], [10.523, 1.757, 5.39], [3.386, 8.112, 9.533], [0.919, 7.681, 10.358], [8.914, 4.886, 4.678], [2.167, 5.764, 9.048], [2.496, 1.104, 5.471], [8.143, 7.547, 0.48], [5.466, 4.787, 8.804], [4.358, 2.7, 7.59], [3.184, 6.978, 1.671], [9.727, 6.047, 6.943], [1.39, 9.052, 1.938], [6.53, 9.108, 9.794], [4.042, 2.548, 3.971], [6.281, 4.534, 0.672], [8.743, 9.311, 3.827], [5.86, 0.466, 7.792], [8.907, 10.079, 10.48], [10.227, 3.376, 2.549], [0.028, 1.118, 9.336], [8.039, 0.475, 6.108], [2.653, 0.616, 2.806], [1.27, 5.324, 0.841], [0.377, 0.926, 1.683], [8.29, 7.392, 5.552], [4.999, 9.123, 1.924], [6.918, 2.679, 6.893], [5.23, 2.487, 10.091], [8.909, 1.253, 3.244], [8.829, 8.295, 8.634], [8.028, 6.811, 3.045], [3.24, 5.174, 3.528], [7.083, 5.287, 6.583], [4.469, 4.54, 5.661], [1.923, 3.602, 5.118], [1.171, 7.907, 7.841], [1.479, 3.264, 9.861], [1.193, 2.575, 7.394], [8.962, 1.959, 0.581], [10.065, 9.409, 6.204], [8.552, 5.057, 1.398], [8.161, 1.265, 8.717], [3.89, 7.836, 3.946], [0.177, 6.531, 2.879], [4.473, 10.535, 10.257]], "Si": [[3.417, 3.941, 4.572], [9.171, 0.958, 9.94], [4.014, 6.493, 3.016], [3.453, 1.025, 4.149], [7.286, 1.157, 7.352], [1.354, 2.236, 5.835], [4.926, 9.059, 3.571], [5.152, 4.113, 10.264], [1.987, 7.376, 9.152], [7.838, 8.047, 4.099], [8.453, 5.783, 5.955], [9.746, 1.888, 2.011], [8.092, 8.746, 10.048], [1.224, 10.524, 2.596], [1.303, 1.991, 8.881], [2.128, 4.672, 10.277]], "Ta": [[1.327, 7.191, 1.492], [9.478, 0.216, 4.783], [10.01, 7.944, 7.25], [4.5, 1.251, 8.892], [6.924, 6.221, 1.344], [5.632, 4.04, 7.077], [9.565, 5.111, 2.906], [4.857, 8.744, 0.033]]}}, "run_times": ["a learned potential's quench at 7 K/ps in LAMMPS, 4 melts to a run, 4 runs (400 atoms): 2,882 to 3,928 s each on 4 vCPUs (AMD EPYC, Intel Xeon).", "a learned potential's quench of 6 small cells in LAMMPS (76 atoms): 165 s on 4 vCPUs (Intel Xeon).", "r²SCAN relaxation, 6 runs (76 to 83 atoms): 30 to 50 s each on 16 vCPUs (AMD EPYC, Intel Xeon).", "r²SCAN single point, 6 runs (76 to 83 atoms): 4 to 9 s each on 16 vCPUs (AMD EPYC, Intel Xeon).", "HSE06 single point, 6 runs (76 to 83 atoms): 11 to 28 s each on 16 vCPUs (AMD EPYC, Intel Xeon)."]}